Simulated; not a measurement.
{"formula": "Fr2SbCl5", "space_group": "I4mm", "property": "band gap", "method": {"name": "HSE06, without phonons or spin–orbit coupling, but for the values that name the coupling", "program": "dft", "known_error": "In our tests on 31 oxides and halides of Zn, Cd, Ga, In, Ge, Sn or Sb, HSE06's gap was nearly always narrower than the measured one, by 0.55 eV on average."}, "notes": ["The change that spin–orbit coupling makes to the gap is from HSE06 made self-consistent with it.", "Coordinates of k are in the reciprocal axes of the conventional cell.", "The remaining notes are on the crystal's structure and ground state.", "Nearly all the compounds of Fr from which the hull is built are copies of like elements' compounds, so a missing competing phase is likelier than usual."], "structure": {"cell": {"a": 7.753, "c": 9.483}, "sites": [["Fr", "4b", 0, 0.5, 0], ["Sb", "2a", 0, 0, 0.2369], ["Cl", "2a", 0, 0, 0.4884], ["Cl", "8c", 0.2391, 0.2391, 0.2517]], "relaxed_in": "r²SCAN+rVV10", "starting_structure": "a guess, made by putting other elements into another crystal's structure, with its cell estimated from like compounds, by learned potentials and a fit to DFT's volumes"}, "values": {"band_gap_eV": 3.97, "gap_type": "indirect", "valence_top_at": "zone-boundary point k = (0.5, 0.5, 0.5)", "conduction_bottom_at": "Γ", "least_direct_gap_eV": 4.35, "least_direct_gap_at": "zone-boundary point k = (0.5, 0, 0.5)", "band_gap_with_spin_orbit_eV": 3.92, "least_direct_gap_with_spin_orbit_eV": 4.3}, "ground_state": {"method": "r²SCAN+rVV10", "program": "dft", "energy_above_hull_meV_per_atom": 21, "band_gap_eV": 3.3, "band_gap_with_spin_orbit_eV": 3.26, "magnetic_order": "none"}, "run_times": {"this_property": ["HSE06 single point with band energies (8 atoms, 16 k-points, bands at 2 k-points): 9 s on 16 vCPUs (AMD EPYC).", "HSE06+SOC single point with band energies (8 atoms, 16 k-points, bands at 2 k-points): 5.1 min on 32 vCPUs (Intel Xeon).", "Together these used 2.7 vCPU-hours."]}}